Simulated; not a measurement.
{"material": "amorphous As₂₈S₇₂", "family": "chalcogenide glasses", "design": {"Ge": 0, "As": 28, "Sb": 0, "Si": 0, "Ga": 0, "chalcogens": {"S": 100}}, "nominal_atomic_percent": {"As": 28, "S": 72.0}, "method": "One small cell of this glass, which a learned potential quenched from the melt. r²SCAN-D3 in the DFT code relaxed the atoms without spin, in a cell whose volume the potential had set, and HSE06 was run on the result. A gap lies between a cell's highest filled and lowest empty levels at Γ. The gap without tail states leaves about four orbitals per hundred atoms out of each band. The formation energy is from the elements' crystals, with no correction. The quench is many orders of magnitude faster than any real melt's, and the glass has no hydrogen or pores, so a deposited film may be denser or lighter. This composition may crystallise or unmix when it is really melted. In tests r²SCAN-D3 lowered the potential's resting cells by 20 to 75 meV/atom, so the potential's structures are approximate.", "check_against_measurements": "None of these values has been checked against measurements.", "atoms_in_the_cell": {"As": 22, "S": 57}, "shows_crystalline_order": false, "formation_energy_ev_per_atom": -0.036, "r2scan_gap_ev": 1.863, "r2scan_gap_without_tail_states_ev": 2.271, "hse06_gap_ev": 2.55, "hse06_gap_without_tail_states_ev": 2.929, "relaxation": {"converged": true, "steps": 21, "energy_change_ev": -2.227, "largest_force_left_ev_per_angstrom": 0.052}, "structure_from_the_learned_potential": {"cubic_cell_side_angstrom": 12.914, "positions_angstrom": {"As": [[1.553, 7.433, 11.709], [7.167, 12.453, 8.515], [6.179, 4.043, 4.705], [6.469, 2.95, 11.256], [5.791, 10.305, 6.102], [11.733, 2.152, 0.155], [4.701, 8.031, 3.622], [11.223, 4.782, 7.199], [2.849, 3.369, 5.339], [6.793, 6.923, 12.86], [9.276, 11.224, 12.499], [2.599, 12.816, 4.305], [3.071, 10.305, 2.081], [10.901, 2.625, 9.506], [12.225, 9.711, 0.973], [11.79, 7.982, 9.303], [0.789, 1.752, 7.677], [2.289, 2.163, 12.069], [9.344, 7.733, 7.285], [10.067, 7.387, 1.379], [5.621, 0.749, 5.662], [4.661, 8.684, 10.543]], "S": [[2.271, 6.317, 7.524], [12.817, 1.376, 9.741], [12.123, 10.244, 9.569], [12.09, 4.448, 12.697], [3.67, 12.482, 2.348], [6.423, 4.557, 9.651], [2.987, 1.413, 8.269], [12.349, 12.523, 5.289], [3.984, 2.514, 0.675], [2.739, 12.872, 11.644], [9.064, 5.465, 7.31], [9.07, 0.253, 11.267], [6.536, 8.529, 4.886], [3.176, 8.178, 7.556], [6.365, 11.829, 4.56], [4.127, 4.673, 3.992], [10.926, 9.024, 2.702], [6.809, 8.291, 11.056], [11.78, 4.731, 9.405], [9.549, 8.085, 9.514], [1.676, 9.719, 11.662], [0.593, 11.872, 3.7], [1.942, 2.012, 3.801], [3.434, 3.199, 9.194], [6.142, 1.963, 3.829], [7.473, 1.15, 6.935], [0.873, 1.566, 0.804], [0.917, 4.608, 5.129], [8.022, 8.357, 1.225], [6.649, 0.132, 0.692], [1.256, 10.215, 9.714], [11.605, 7.914, 7.021], [5.061, 9.259, 1.731], [1.749, 7.551, 1.077], [11.228, 2.09, 2.41], [5.043, 4.028, 12.709], [7.644, 10.549, 7.39], [11.336, 11.735, 0.357], [11.139, 8.273, 12.48], [8.357, 3.747, 12.316], [1.442, 6.479, 5.617], [8.534, 5.7, 11.864], [1.647, 5.563, 1.585], [8.237, 12.056, 1.455], [5.626, 11.645, 12.464], [9.248, 2.542, 2.484], [5.159, 3.792, 8.221], [10.706, 2.548, 7.238], [9.32, 12.464, 9.341], [7.205, 5.017, 2.884], [3.713, 6.813, 11.377], [3.143, 9.56, 4.241], [4.994, 7.862, 8.403], [0.661, 12.487, 6.932], [9.167, 4.496, 3.214], [12.55, 5.18, 1.626], [4.703, 12.823, 11.06]]}}, "structure_relaxed_by_dft": {"cubic_cell_side_angstrom": 12.914, "positions_angstrom": {"As": [[1.602, 7.207, 11.879], [7.403, 12.659, 8.431], [6.25, 4.187, 4.958], [6.389, 2.899, 11.395], [5.961, 10.506, 6.049], [11.633, 2.18, 0.38], [4.965, 8.238, 3.481], [11.077, 5.016, 6.949], [3.026, 3.527, 5.458], [6.811, 6.835, 12.434], [9.384, 11.22, 12.287], [2.697, 0.193, 4.349], [3.191, 10.414, 1.997], [10.995, 2.986, 9.322], [12.089, 9.565, 1.293], [11.753, 8.131, 9.27], [0.737, 1.618, 7.655], [2.199, 2.099, 12.31], [8.977, 7.734, 7.674], [9.93, 7.168, 1.298], [5.906, 0.782, 5.685], [4.438, 8.256, 9.985]], "S": [[1.618, 7.597, 7.023], [12.72, 1.584, 9.744], [12.289, 10.319, 9.735], [11.969, 4.447, 0.159], [3.541, 12.649, 2.319], [6.148, 4.303, 9.587], [2.818, 0.926, 8.353], [12.26, 12.892, 5.171], [4.028, 2.295, 0.751], [2.478, 12.8, 11.751], [8.92, 5.461, 7.536], [9.343, 0.312, 11.183], [6.665, 8.667, 4.976], [3.498, 8.417, 6.993], [6.531, 11.948, 4.412], [4.241, 5.038, 4.296], [10.517, 8.787, 2.774], [6.555, 8.383, 10.818], [12.133, 4.954, 8.979], [9.579, 8.228, 9.839], [1.827, 9.48, 11.825], [0.701, 12.037, 3.91], [2.051, 2.292, 3.837], [3.273, 2.775, 9.133], [6.119, 2.163, 3.925], [7.871, 1.207, 6.756], [0.734, 1.319, 0.937], [1.033, 4.734, 5.444], [7.975, 8.239, 0.882], [6.646, 0.228, 0.518], [1.381, 9.97, 9.863], [11.151, 8.147, 7.049], [5.302, 9.629, 1.719], [2.165, 7.261, 1.189], [11.263, 1.997, 2.64], [4.948, 3.931, 12.861], [7.793, 10.646, 7.43], [11.319, 11.55, 0.503], [11.354, 8.084, 12.659], [8.307, 3.784, 12.275], [1.355, 6.697, 5.163], [8.551, 5.648, 11.451], [1.874, 5.269, 1.642], [8.131, 11.963, 1.185], [5.519, 11.691, 12.291], [9.295, 2.195, 3.045], [5.24, 3.016, 8.315], [10.796, 2.732, 7.075], [9.549, 12.705, 9.221], [7.497, 5.054, 3.221], [3.502, 6.433, 10.878], [3.199, 9.537, 4.106], [4.909, 7.286, 7.966], [12.8, 12.48, 7.105], [9.23, 4.191, 3.824], [12.786, 5.019, 1.958], [4.351, 12.615, 10.922]]}}, "run_times": ["a learned potential's quench at 0.5 K/ps in LAMMPS, 4 melts to a run, 4 runs (400 atoms): 6,921 to 7,105 s each on 4 vCPUs (AMD EPYC).", "a learned potential's quench of 6 small cells in LAMMPS (79 atoms): 285 s on 4 vCPUs (AMD EPYC).", "r²SCAN-D3 relaxation, 6 runs (78 to 79 atoms): 87 to 812 s each on 16 vCPUs (AMD EPYC, Intel Xeon).", "r²SCAN-D3 single point, 6 runs (78 to 79 atoms): 7 to 19 s each on 16 vCPUs (AMD EPYC, Intel Xeon).", "HSE06 single point, 6 runs (78 to 79 atoms): 14 to 43 s each on 16 vCPUs (AMD EPYC, Intel Xeon)."]}